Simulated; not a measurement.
{"series": "The (0001) films of MoP (WC type) with both faces ending in Mo, with O on the upper face", "what_changes": "the thickness", "about": "These values are gathered from the members' own records, and the series may have further members that aren't given here. A pair of members is compared in the methods that have both. The methods disagree on it if two put it in opposite orders, each by more than any stated margin, and it's otherwise too close to tell if one is within that margin. Signs are counted likewise. A percentage is null where the mean size is within the margin. Agreement between methods doesn't show that they're right.", "quantities": [{"quantity": "the ballistic conductance per area along [11-20], in 1/(fΩ m²)", "methods_and_checks": ["Plane-wave DFT in VASP, for perfect, free-standing cuts through the crystal, relaxed in r²SCAN, and scaled to each other method's lattice. The cover has one atom in every 2 repeats of the bare film, or 5.5 per nm². It's perfectly ordered, so it changes the bands but scatters nothing. Its atoms lie 3.2 Å apart, in rows that are 5.6 Å apart and run at 60° to [11-20] and 30° to [1-100]. PBEsol+SOC has spin–orbit coupling. Sizes are nominal. The ballistic conductance counts the open channels at 300 K, and isn't a resistivity. It hasn't been checked against measurements."], "members": [{"member": "0.80 nm, of Mo6OP4", "note": "Of the bare film. It has moments in r²SCAN, unlike the bulk in these runs. r²SCAN tends to overestimate a metal's moments, so they may be too large or spurious. Of the bare film. The methods differ by over half on the largest moment, which is part of their spread.", "r²SCAN": 0.551, "PBEsol": 0.599, "RPBE": 0.571, "PBEsol+SOC": 0.593}, {"member": "1.11 nm, of Mo8OP6", "r²SCAN": 0.46, "PBEsol": 0.515, "RPBE": 0.49, "PBEsol+SOC": 0.503}, {"member": "1.75 nm, of Mo12OP10", "r²SCAN": 0.494, "PBEsol": 0.529, "RPBE": 0.518, "PBEsol+SOC": 0.526}, {"member": "3.02 nm, of Mo20OP18", "r²SCAN": 0.538, "PBEsol": 0.566, "RPBE": 0.543, "PBEsol+SOC": 0.556}], "agreement": {"margin": 0.02, "all methods": {"on_each_member's_sign": {"agree": 4, "disagree": 0}, "on_each_pair's_order": {"agree": 4, "disagree": 0, "too_close_to_tell": 2}}, "PBEsol against r²SCAN": {"on_each_member's_sign": {"agree": 4, "disagree": 0}, "on_each_pair's_order": {"agree": 4, "disagree": 0, "too_close_to_tell": 2}, "mean_difference": 0.0415, "mean_absolute_difference_as_percent_of_the_mean_size": 8.1, "mean_absolute_difference_in_changes_between_members_as_percent_of_their_mean_size": 29.7}, "RPBE against r²SCAN": {"on_each_member's_sign": {"agree": 4, "disagree": 0}, "on_each_pair's_order": {"agree": 5, "disagree": 0, "too_close_to_tell": 1}, "mean_difference": 0.0197, "mean_absolute_difference_as_percent_of_the_mean_size": 3.9, "mean_absolute_difference_in_changes_between_members_as_percent_of_their_mean_size": 24.9}, "PBEsol+SOC against r²SCAN": {"on_each_member's_sign": {"agree": 4, "disagree": 0}, "on_each_pair's_order": {"agree": 5, "disagree": 0, "too_close_to_tell": 1}, "mean_difference": 0.0337, "mean_absolute_difference_as_percent_of_the_mean_size": 6.6, "mean_absolute_difference_in_changes_between_members_as_percent_of_their_mean_size": 26.8}}}, {"quantity": "the ballistic conductance per area along [1-100], in 1/(fΩ m²)", "methods_and_checks": ["Plane-wave DFT in VASP, for perfect, free-standing cuts through the crystal, relaxed in r²SCAN, and scaled to each other method's lattice. The cover has one atom in every 2 repeats of the bare film, or 5.5 per nm². It's perfectly ordered, so it changes the bands but scatters nothing. Its atoms lie 3.2 Å apart, in rows that are 5.6 Å apart and run at 60° to [11-20] and 30° to [1-100]. PBEsol+SOC has spin–orbit coupling. Sizes are nominal. The ballistic conductance counts the open channels at 300 K, and isn't a resistivity. It hasn't been checked against measurements."], "members": [{"member": "0.80 nm, of Mo6OP4", "note": "Of the bare film. It has moments in r²SCAN, unlike the bulk in these runs. r²SCAN tends to overestimate a metal's moments, so they may be too large or spurious. Of the bare film. The methods differ by over half on the largest moment, which is part of their spread.", "r²SCAN": 0.6, "PBEsol": 0.649, "RPBE": 0.616, "PBEsol+SOC": 0.642}, {"member": "1.11 nm, of Mo8OP6", "r²SCAN": 0.497, "PBEsol": 0.56, "RPBE": 0.53, "PBEsol+SOC": 0.546}, {"member": "1.75 nm, of Mo12OP10", "r²SCAN": 0.525, "PBEsol": 0.562, "RPBE": 0.541, "PBEsol+SOC": 0.556}, {"member": "3.02 nm, of Mo20OP18", "r²SCAN": 0.548, "PBEsol": 0.577, "RPBE": 0.556, "PBEsol+SOC": 0.57}], "agreement": {"margin": 0.02, "all methods": {"on_each_member's_sign": {"agree": 4, "disagree": 0}, "on_each_pair's_order": {"agree": 3, "disagree": 0, "too_close_to_tell": 3}}, "PBEsol against r²SCAN": {"on_each_member's_sign": {"agree": 4, "disagree": 0}, "on_each_pair's_order": {"agree": 3, "disagree": 0, "too_close_to_tell": 3}, "mean_difference": 0.0445, "mean_absolute_difference_as_percent_of_the_mean_size": 8.2, "mean_absolute_difference_in_changes_between_members_as_percent_of_their_mean_size": 34.3}, "RPBE against r²SCAN": {"on_each_member's_sign": {"agree": 4, "disagree": 0}, "on_each_pair's_order": {"agree": 4, "disagree": 0, "too_close_to_tell": 2}, "mean_difference": 0.0183, "mean_absolute_difference_as_percent_of_the_mean_size": 3.4, "mean_absolute_difference_in_changes_between_members_as_percent_of_their_mean_size": 22.6}, "PBEsol+SOC against r²SCAN": {"on_each_member's_sign": {"agree": 4, "disagree": 0}, "on_each_pair's_order": {"agree": 4, "disagree": 0, "too_close_to_tell": 2}, "mean_difference": 0.036, "mean_absolute_difference_as_percent_of_the_mean_size": 6.6, "mean_absolute_difference_in_changes_between_members_as_percent_of_their_mean_size": 27.7}}}, {"quantity": "the adsorption energy over half a molecule, in eV", "methods_and_checks": ["Plane-wave DFT in VASP, for perfect, free-standing cuts through the crystal, relaxed in r²SCAN, and scaled to each other method's lattice. The cover has one atom in every 2 repeats of the bare film, or 5.5 per nm². It's perfectly ordered, so it changes the bands but scatters nothing. Its atoms lie 3.2 Å apart, in rows that are 5.6 Å apart and run at 60° to [11-20] and 30° to [1-100]. PBEsol+SOC has spin–orbit coupling. Sizes are nominal. The ballistic conductance counts the open channels at 300 K, and isn't a resistivity. It hasn't been checked against measurements."], "members": [{"member": "0.80 nm, of Mo6OP4", "note": "Of the bare film. It has moments in r²SCAN, unlike the bulk in these runs. r²SCAN tends to overestimate a metal's moments, so they may be too large or spurious. Of the bare film. The methods differ by over half on the largest moment, which is part of their spread.", "r²SCAN": -4.34, "PBEsol": -4.42, "RPBE": -3.87}, {"member": "1.11 nm, of Mo8OP6", "r²SCAN": -4.33, "PBEsol": -4.4, "RPBE": -3.84}, {"member": "1.75 nm, of Mo12OP10", "r²SCAN": -4.29, "PBEsol": -4.35, "RPBE": -3.8}, {"member": "3.02 nm, of Mo20OP18", "r²SCAN": -4.3, "PBEsol": -4.37, "RPBE": -3.82}], "agreement": {"margin": 0.03, "all methods": {"on_each_member's_sign": {"agree": 4, "disagree": 0}, "on_each_pair's_order": {"agree": 3, "disagree": 0, "too_close_to_tell": 3}}, "PBEsol against r²SCAN": {"on_each_member's_sign": {"agree": 4, "disagree": 0}, "on_each_pair's_order": {"agree": 3, "disagree": 0, "too_close_to_tell": 3}, "mean_difference": -0.07, "mean_absolute_difference_as_percent_of_the_mean_size": 1.6, "mean_absolute_difference_in_changes_between_members_as_percent_of_their_mean_size": null}, "RPBE against r²SCAN": {"on_each_member's_sign": {"agree": 4, "disagree": 0}, "on_each_pair's_order": {"agree": 3, "disagree": 0, "too_close_to_tell": 3}, "mean_difference": 0.483, "mean_absolute_difference_as_percent_of_the_mean_size": 11.2, "mean_absolute_difference_in_changes_between_members_as_percent_of_their_mean_size": null}}}]}